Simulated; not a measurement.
{"subject": "Segregation of V to the Σ11 (332)[1-10] symmetric tilt boundary of Mo (bcc)", "series": ["Guests at the Σ11 (332)[1-10] symmetric tilt boundary of Mo (bcc), in which the guest changes", "V at the grain boundaries of Mo (bcc), in which the boundary changes", "V at the Σ11 (332)[1-10] symmetric tilt boundary of bcc metals, in which the host changes"], "method": "Plane-wave PAW r²SCAN, at a cutoff of 450 eV, with no spin–orbit coupling, zero-point energy or entropy. The periodic cell has 152 sites and one guest for every 0.93 nm² of the boundary, 10.3 Å from its images. Its size is fixed, and its second boundary, whose atoms are held, is 13.0 Å away. The learned potential PET-MAD proposed forms at the boundary from 21 starts. r²SCAN relaxed 6 of those forms, mostly the likeliest to be lowest. The perfect crystal, in a cell of 128 sites, was searched likewise. The starts had the guest both on sites and in holes, and an atom that it replaces goes to the perfect crystal. A guest beside a vacancy wasn't tried, and a large one may lie lower there. Relaxations ran to 0.015 eV/Å, looser than the program's default, on 4 k-points with a Gaussian smearing of 0.25 eV. Each energy is a single point on 24 k-points, at a smearing of 0.15 eV, with a search for lower electronic states, extrapolated to no smearing. In those the program solves a few k-points and interpolates to the rest, which isn't its default, and the search's trials take a coarser mesh. The other cells' meshes are about as dense. The other methods are such single points on r²SCAN's lowest structures, scaled to their own volume of Mo: PBEsol (360 eV, lengths × 0.9932) and RPBE (360 eV, lengths × 1.008). Neighbours are an element's atoms up to 1.25 times as far as its nearest. A segregation energy is a form's energy less that of the guest's lowest form in the perfect crystal, so a negative one means that the boundary binds it. Whether the guest would dissolve or precipitate isn't tested.", "known_errors": "In our tests on 14 cases in metals, twice the area moved the lowest segregation energy by 0.04 eV on average (6% of the mean size, and at most 0.20 eV), and the change in the work of separation by 0.05 eV on average (5% of the mean size, and at most 0.39 eV). Harder searches on other potentials found a form over 0.05 eV lower, in the bulk or at the boundary, in none of 40 random cases, and on the faces in 1 of 40.", "lab_check": "This sort missed its lab check, of segregation energies in metals. Differences between guests' enthalpies in one metal were off by 0.43 eV, or 139% of their measured size. The median of three of our higher-energy boundaries stood for a polycrystal. Ours is the lowest site's energy at 0 K, while a measurement is made hot, and averages over many sites.", "clean_boundary": {"method": "r²SCAN", "crystal": "bcc", "sigma": 11, "disorientation_deg": 50.48, "energy_J_m2": 1.934, "excess_volume_A": 0.22, "work_of_separation_J_m2": 4.58, "roomiest_hole_radius_A": 2.0, "roomiest_hole_radius_in_the_bulk_A": 1.76, "repeat_in_coincidence_cells": 1, "found_by": "A search of 5,443 trials on interatomic potentials, ranked by the learned PET-MAD, varied the grains' slide, the boundary's number of atoms and its repeat, at the crystal's composition. r²SCAN relaxed the lowest candidates, and this is the lowest of those that ended soundly, or the simplest that ties with it. Another form lies within 3% of its energy."}, "in_the_perfect_crystal": [{"form": "in place of Mo", "r²SCAN": {"site_without_the_guest": {"neighbours": "14 Mo at a mean 2.91 Å", "Voronoi_volume_A3": 15.6}, "guest_to_neighbours_A": {"Mo": [2.71, 2.71, 2.71, 2.71, 2.71, 2.71, 2.71, 2.71, 3.14, 3.14, 3.14, 3.14, 3.14, 3.14]}, "guest_Voronoi_volume_A3": 15.4, "largest_move_of_the_host_A": 0.02, "guest_Bader_charge_e": 0.74}}], "at_the_boundary": [{"form": "in place of Mo, 3.1 Å from the plane (the tightest site)", "such_places_per_nm2": 8.59, "r²SCAN": {"site_without_the_guest": {"neighbours": "12 Mo at a mean 2.85 Å", "Voronoi_volume_A3": 15.3}, "guest_to_neighbours_A": {"Mo": [2.51, 2.65, 2.69, 2.7, 2.7, 2.73, 2.73, 2.73, 3.12, 3.12, 3.13, 3.13]}, "guest_Voronoi_volume_A3": 15.0, "largest_move_of_the_host_A": 0.05, "guest_Bader_charge_e": 0.74, "segregation_energy_eV": 0.07}}, {"form": "in place of Mo, 1.9 Å from the plane", "such_places_per_nm2": 8.59, "r²SCAN": {"site_without_the_guest": {"neighbours": "12 Mo at a mean 2.83 Å", "Voronoi_volume_A3": 15.5}, "guest_to_neighbours_A": {"Mo": [2.5, 2.61, 2.64, 2.66, 2.69, 2.69, 2.78, 2.79, 3.04, 3.04, 3.1, 3.12]}, "guest_Voronoi_volume_A3": 15.0, "largest_move_of_the_host_A": 0.08, "guest_Bader_charge_e": 0.65, "segregation_energy_eV": 0.09}}, {"form": "in place of Mo, 3.8 Å from the plane", "such_places_per_nm2": 8.59, "r²SCAN": {"site_without_the_guest": {"neighbours": "14 Mo at a mean 2.91 Å", "Voronoi_volume_A3": 15.8}, "guest_to_neighbours_A": {"Mo": [2.7, 2.7, 2.7, 2.71, 2.72, 2.72, 2.72, 2.85, 3.07, 3.07, 3.14, 3.14, 3.14, 3.14]}, "guest_Voronoi_volume_A3": 15.5, "largest_move_of_the_host_A": 0.04, "guest_Bader_charge_e": 0.75, "segregation_energy_eV": 0.11}}, {"form": "in place of Mo, 0.7 Å from the plane", "such_places_per_nm2": 8.59, "r²SCAN": {"site_without_the_guest": {"neighbours": "12 Mo at a mean 2.84 Å", "Voronoi_volume_A3": 15.6}, "guest_to_neighbours_A": {"Mo": [2.49, 2.49, 2.61, 2.61, 2.62, 2.91, 2.93, 2.97, 2.98, 2.99, 2.99, 3.09]}, "guest_Voronoi_volume_A3": 15.0, "largest_move_of_the_host_A": 0.08, "guest_Bader_charge_e": 0.6, "segregation_energy_eV": 0.13}}, {"form": "in place of Mo, 2.5 Å from the plane", "such_places_per_nm2": 8.59, "r²SCAN": {"site_without_the_guest": {"neighbours": "13 Mo at a mean 2.91 Å", "Voronoi_volume_A3": 16.5}, "guest_to_neighbours_A": {"Mo": [2.68, 2.7, 2.7, 2.7, 2.72, 2.72, 2.78, 3.0, 3.0, 3.13, 3.13, 3.13, 3.23]}, "guest_Voronoi_volume_A3": 16.2, "largest_move_of_the_host_A": 0.04, "guest_Bader_charge_e": 0.76, "segregation_energy_eV": 0.21}}, {"form": "in place of Mo, 1.0 Å from the plane (the roomiest site)", "such_places_per_nm2": 8.59, "r²SCAN": {"site_without_the_guest": {"neighbours": "13 Mo at a mean 2.99 Å", "Voronoi_volume_A3": 17.8}, "guest_to_neighbours_A": {"Mo": [2.64, 2.64, 2.74, 2.78, 2.79, 2.83, 3.0, 3.01, 3.21, 3.21, 3.23, 3.24, 3.27]}, "guest_Voronoi_volume_A3": 17.5, "largest_move_of_the_host_A": 0.04, "guest_Bader_charge_e": 0.75, "segregation_energy_eV": 0.38}}], "lowest_form": {"segregation_energy_eV": {"r²SCAN": 0.07, "PBEsol": 0.06, "RPBE": 0.06}, "agreement": "The methods agree on the sign. In r²SCAN, PBEsol and RPBE the guest prefers the bulk. They span 0.01 eV, or 14% of the largest."}, "cohesion": {"method": "The cell is parted at the weakest cut that was found for the clean boundary (others may be as weak) by 13 Å of vacuum, with a dipole correction, and relaxed. The change in the work of separation is the guest's energy on the faces less that in its lowest form at the boundary (Rice and Wang's measure), so a positive one strengthens it and a negative one embrittles it. This is ideal brittle parting, with no plasticity, and it matters only as far as the guest gathers there. r²SCAN relaxed 3 of the potential's forms on the faces. Some places that would also draw an added Mo atom out of the perfect crystal aren't counted for an added guest.", "lab_check": "This sort passed its lab check, of the sign of a guest's effect on cohesion in metals. Most of those measurements are loose, and the size of the change is unchecked.", "with_the_guest_in_its_lowest_form_on_or_just_under_either_face": {"form": "in place of Mo, 2.4 Å beneath the outermost plane of a face", "r²SCAN": {"site_without_the_guest": {"neighbours": "10 Mo at a mean 2.77 Å", "Voronoi_volume_A3": 15.1}, "guest_to_neighbours_A": {"Mo": [2.4, 2.69, 2.7, 2.7, 2.73, 2.73, 2.73, 2.75]}, "guest_Voronoi_volume_A3": 14.8, "largest_move_of_the_host_A": 0.04, "guest_Bader_charge_e": 0.81, "change_in_work_function_eV": 0.01, "segregation_energy_eV": -0.12}, "change_in_work_of_separation_eV_per_guest": {"r²SCAN": -0.19, "PBEsol": -0.17, "RPBE": -0.17}, "at_this_coverage": {"r²SCAN": {"J_m2": -0.03, "percent_of_the_clean_work": -0.7}}, "agreement": "The methods agree on the sign. In r²SCAN, PBEsol and RPBE it lowers the work of separation of the boundary. They span 0.02 eV, or 11% of the largest."}, "with_the_guest_left_where_that_cut_finds_it": "the same form"}, "structure": {"about": "The lowest form at the boundary, relaxed in r²SCAN, in Å, from the guest outwards. The boundary is normal to z.", "cell": [[8.912, 5.225, 0.0], [-8.912, 5.225, 0.0], [0.0, 0.0, 25.967]], "atoms": "V 0.00 0.00 0.00; Mo 0.00 -0.50 2.46; Mo 0.00 2.33 1.26; Mo 0.00 0.46 -2.65; Mo -2.22 1.40 -0.63; Mo 2.22 1.40 -0.63; Mo -2.22 -1.44 0.69; Mo 0.00 -2.38 -1.34; Mo 2.22 -1.44 0.69; Mo 0.00 2.82 -1.34; Mo 2.22 -0.96 -1.98; Mo -2.22 -0.96 -1.98; Mo 0.00 -2.86 1.27; Mo 2.21 0.90 2.16; Mo -2.22 0.90 2.16; Mo -0.01 2.09 3.79; Mo 2.22 1.89 -3.34; Mo -2.23 1.89 -3.34; Mo -2.23 3.78 0.69; Mo 0.00 -1.91 -4.01; Mo 2.23 3.78 0.69; Mo -4.45 0.00 0.00; Mo 4.45 0.00 0.00; Mo -2.23 -3.82 -0.63; Mo 2.23 -3.82 -0.63; Mo -0.01 -3.13 3.79; Mo 2.22 -1.72 4.10; Mo -2.23 -1.72 4.10; Mo -0.01 -0.27 5.00; Mo 4.45 -0.51 2.50; Mo -4.45 -0.51 2.50; Mo -4.45 2.35 1.28; Mo 0.00 3.31 -4.01; Mo 4.46 2.35 1.28; Mo 2.22 -0.48 -4.69; Mo 4.46 0.46 -2.67; Mo -2.23 -0.48 -4.69; Mo -4.46 0.46 -2.67; Mo 2.23 -3.34 -3.34; Mo -2.23 -3.34 -3.34; Mo 0.00 5.22 0.00; Mo -4.46 -2.39 -1.34; Mo 4.46 -2.39 -1.34; Mo 0.00 4.70 2.49; Mo -0.01 0.94 -5.33; Mo 0.00 -4.76 -2.66; Mo 2.22 3.50 4.10; Mo -2.24 3.51 4.10; Mo 2.22 1.16 5.59; Mo -2.23 1.16 5.59; Mo 4.45 2.09 3.80; Mo -4.47 2.09 3.80; Mo 4.45 -1.91 -4.01; Mo -4.46 -1.91 -4.01; Mo 4.45 -0.27 5.02; Mo -4.47 -0.27 5.02; Mo -0.01 2.60 6.29; Mo -0.01 -2.62 6.29; Mo -0.01 -1.44 -6.68; Mo -0.01 -4.28 -5.34; Mo 2.22 2.37 -6.04; Mo -2.23 2.37 -6.04; Mo 4.45 0.94 -5.34; Mo -4.46 0.94 -5.34; Mo 6.68 -0.97 -1.99; Mo -6.69 -0.97 -1.99; Mo 2.22 -2.85 -6.05; Mo -2.23 -2.85 -6.05; Mo -0.01 4.96 5.01; Mo 6.68 0.89 2.19; Mo -6.69 0.89 2.19; Mo 2.22 -1.21 6.93; Mo -2.23 -1.21 6.93; Mo -0.01 0.22 7.64; Mo -0.01 3.78 -6.68; Mo 2.22 0.00 -7.37; Mo -2.23 0.00 -7.37; Mo -0.01 1.43 -7.96; Mo 4.45 2.60 6.30; Mo -4.46 2.60 6.30; Mo 4.45 -1.44 -6.68; Mo -4.46 -1.44 -6.68; Mo 6.68 -0.48 -4.69; Mo -6.69 -0.48 -4.69; Mo 2.22 1.64 8.29; Mo -2.24 1.64 8.29; Mo 6.68 1.16 5.60; Mo -6.69 1.16 5.60; Mo -0.01 -3.80 -7.96; Mo 4.45 0.22 7.64; Mo -4.46 0.22 7.64; Mo -0.01 -5.01 7.64; Mo -0.01 -2.15 8.96; Mo -0.01 -0.93 -9.18; Mo 4.45 1.43 -7.96; Mo -4.46 1.43 -7.96; Mo 2.22 -3.58 8.29; Mo -2.24 -3.58 8.29; Mo 2.22 -2.35 -8.87; Mo -2.23 -2.35 -8.87; Mo -0.01 3.07 8.97; Mo 2.22 2.88 -8.87; Mo -2.23 2.88 -8.87; Mo 6.68 -1.21 6.93; Mo -6.69 -1.21 6.93; Mo 2.22 -0.73 9.64; Mo -2.23 -0.73 9.64; Mo 6.68 0.00 -7.38; Mo -6.69 0.00 -7.38; Mo -0.01 4.29 -9.18; Mo 4.45 -2.15 8.97; Mo 4.45 -0.93 -9.18; Mo -4.46 -2.15 8.97; Mo -4.46 -0.93 -9.18; Mo -0.01 0.70 10.31; Mo -0.01 1.68 -10.48; Mo 2.22 0.27 -10.79; Mo -2.23 0.27 -10.79; Mo -0.01 -3.55 -10.48; Mo 4.45 0.70 10.31; Mo -4.46 0.70 10.31; Mo -0.01 -4.53 10.31; Mo 2.22 2.13 10.99; Mo -2.23 2.13 10.99; Mo 4.45 1.68 -10.48; Mo -4.46 1.68 -10.48; Mo 2.22 -3.10 10.99; Mo -2.23 -3.10 10.99; Mo 6.68 -0.73 9.64; Mo -6.69 -0.73 9.64; Mo -0.01 -1.67 11.64; Mo -0.01 -1.18 -11.70; Mo -0.01 3.55 11.64; Mo -0.01 4.04 -11.70; Mo 2.22 -0.24 12.35; Mo -2.23 -0.24 12.35; Mo 4.45 -1.67 11.64; Mo 4.45 -1.18 -11.70; Mo -4.46 -1.18 -11.70; Mo -4.46 -1.67 11.64; Mo 6.68 0.27 -10.79; Mo -6.69 0.27 -10.79; Mo 2.22 2.61 -12.29; Mo 2.22 -2.61 -12.29; Mo -2.23 2.61 -12.29; Mo -2.23 -2.61 -12.29; Mo -0.01 1.17 -12.98; Mo -0.01 -4.06 -12.98; Mo 4.45 1.17 -12.98; Mo -4.46 1.17 -12.98; Mo 6.68 -0.24 12.35; Mo -6.69 -0.24 12.35"}, "run_times": ["relaxations with the learned potential PET-MAD, which propose the guest's sites, 3 runs (128 to 152 atoms): 53 to 180 s each on 16 vCPUs (AMD EPYC, Intel Xeon).", "r²SCAN relaxation, 4 runs (128 to 152 atoms): 177 to 511 s each on 8 vCPUs (AMD EPYC, AMD EPYC 9755).", "r²SCAN relaxation, 7 runs (128 to 152 atoms): 419 to 1,040 s each on 16 vCPUs (AMD EPYC, AMD EPYC 9755, Intel Xeon).", "r²SCAN single point, with a search for lower electronic states, in the DFT code, 3 runs (128 to 152 atoms): 340 to 1,422 s each on 16 vCPUs (AMD EPYC, AMD EPYC 9755).", "PBEsol stresses of the perfect crystal, for its lattice, in the DFT code (1 atoms): 5 s on 16 vCPUs (AMD EPYC).", "PBEsol single point, with a search for lower electronic states, in the DFT code (128 atoms): 242 s on 16 vCPUs (Intel Xeon).", "PBEsol single point, with a search for lower electronic states, in the DFT code (128 atoms): 25 s on one H200.", "RPBE stresses of the perfect crystal, for its lattice, in the DFT code (1 atoms): 4 s on 16 vCPUs (AMD EPYC).", "RPBE single point, with a search for lower electronic states, in the DFT code (128 atoms): 382 s on 16 vCPUs (Intel Xeon).", "RPBE single point, with a search for lower electronic states, in the DFT code (128 atoms): 15 s on one H200.", "r²SCAN relaxation, in which at least one calculation stopped for want of memory: 406 s on 16 vCPUs (AMD EPYC).", "r²SCAN relaxation (152 atoms): 340 s on 32 vCPUs (AMD EPYC).", "r²SCAN single point, with a search for lower electronic states, in the DFT code, 7 runs (152 atoms): 33 to 51 s each on one H100.", "PBEsol single point, with a search for lower electronic states, in the DFT code, 4 runs (152 atoms): 24 to 40 s each on one H100.", "RPBE single point, with a search for lower electronic states, in the DFT code, 4 runs (152 atoms): 25 to 31 s each on one H100.", "r²SCAN relaxation (152 atoms): 21 s on one H200.", "r²SCAN relaxation, 4 runs (152 atoms): 16 to 32 s each on one H100.", "r²SCAN single point, with a search for lower electronic states, in the DFT code (152 atoms): 59 s on one H200."]}